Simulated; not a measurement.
{"formula": "V12As7", "space_group": "P-6", "property": "magnetocrystalline anisotropy and orbital moments", "method": {"name": "r²SCAN with spin–orbit coupling, in the projected form, by second variation, summed by tetrahedra, without the spins' canting", "program": "dft", "known_error": "On 20 ferromagnetic metals in our tests, given their measured structures and orders, it had the measured easy direction for 16 and the anisotropy constant within a factor of two for 10, but another order can reverse its sign. r²SCAN has no unique form for spins that can tilt. On 60 random magnets with small cells, in the DFT code but with smearing, older PAW data and coarser k-meshes, the spin–orbit part in its multicollinear form, which we trust less, differed from the projected form's by a median of 21%, and had the other sign for 6."}, "notes": ["In the calculated order, spins are opposed in all of the V1–V4 pairs at 2.68 Å and in all of the V1–V3 pairs at 2.77 Å. An element's sites are numbered as they come in the structure. The real crystal's pattern can be another.", "The anisotropy is for 0 K, and includes the dipolar energy. We haven't tested the orbital moments against measurements.", "The remaining notes are on the crystal's structure and ground state.", "r²SCAN can give a metal moments that are too large, or that the real one lacks, and can choose the wrong order."], "values": {"anisotropy_constant_MJ_per_m3": 0.081, "anisotropy_energy_meV_per_magnetic_atom": 0.012, "easy_axis": "c", "direction_is_clear_of_the_k_point_error": true, "orbital_moments_μB": {"spins along c": {"V1": -0.005, "V2": -0.001, "V3": -0.015, "V4": -0.015}, "spins along a": {"V1": -0.009, "V2": -0.005, "V3": -0.008, "V4": -0.01}}}, "structure": {"cell": {"a": 9.712, "c": 3.351}, "sites": [["V", "3j", 0.0097, 0.2623, 0], ["V", "3j", 0.1299, 0.6248, 0], ["V", "3k", 0.1949, 0.1947, 0.5], ["V", "3k", 0.5002, 0.1328, 0.5], ["As", "1a", 0, 0, 0], ["As", "3j", 0.4428, 0.2903, 0], ["As", "3k", 0.1717, 0.4613, 0.5]], "relaxed_in": "r²SCAN", "starting_structure": "a guess, made by putting other elements into another crystal's structure, and relaxing or resizing it with learned potentials"}, "ground_state": {"method": "r²SCAN", "program": "dft", "energy_above_hull_meV_per_atom": 44, "magnetic_order": "ferrimagnetic"}, "notes_on_the_results": {"notes": ["Spin–orbit coupling is added to the collinear state by second variation. In r²SCAN the spin moments within atomic spheres are V1 −1.16, V2 −0.92, V3 1.21, V4 1.13, As1 −0.06, As2 −0.07, As3 0.06 μB.", "The easy axis is c. Spins at right angles to it, along a, cost 0.0116 meV per magnetic atom more, so K = 0.081 MJ/m³, to within about 0.018 from the k-points and how they are summed.", "In meV per magnetic atom, the energy along a less that along c is made of +0.0103 from spin–orbit coupling in second variation with smearing, +0.0008 from removing the smearing and +0.0005 from the dipolar fields between the atoms (without a sample's shape). Half the change in each element's spin–orbit energy is V −0.0041, As +0.0144. That splits what two elements cause together equally between them, and would add up to the first part if second order were exact.", "Orbital moments are means over a site's atoms, projected on orthogonalised (Löwdin) atomic orbitals, in second variation, and positive where parallel to the atom's spin.", "The dipolar part is summed over the spin density of the run without spin–orbit coupling. It leaves out each atom's field on itself, taking an atom to be all the points that lie nearest to it. With touching spheres as the atoms, it would be +0.0003 meV per magnetic atom, in place of +0.0005.", "In its projected form, r²SCAN sees the spin density only along the direction that is being tested, so a tilt of the spins away from that direction has no exchange field. Symmetry lets the spins cant when they lie along some of these directions. The projected form leaves out the energy of that canting, which can exceed the whole anisotropy, and reverse its sign.", "The finest k-mesh has 1,408 points. The directions' energies are summed on it by tetrahedra, which have no smearing but converge more slowly with the k-mesh. The density, the spin and orbital moments and the elements' shares have a Gaussian smearing of 0.1 eV. The PAW data and the cutoff, of 429 eV, are the defaults of the DFT code."]}, "run_times": {"this_property": ["r²SCAN single point (19 atoms, 176 k-points, spin-polarised): 49 s on 8 vCPUs (Intel Xeon).", "NumPy and SciPy, dipolar sum over the spin density: 11 s on 8 vCPUs (Intel Xeon).", "r²SCAN single point with force-theorem magnetic anisotropy, continued from the converged state (19 atoms, 176 k-points, 1,408-point k-mesh for the non-self-consistent bands, spin-polarised): 10 min on 8 vCPUs (Intel Xeon).", "Together these used 89 vCPU-minutes."]}}